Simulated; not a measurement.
{"material": "amorphous Al₄₁Mg₃₇Si₂₂ oxide", "family": "silicate, aluminate and oxynitride glasses", "design": {"Al": 41, "Mg": 37, "Sr": 0, "La": 0, "Y": 0, "Sc": 0, "Ta": 0, "Ti": 0, "nitrogen": 0}, "nominal_atomic_percent": {"Al": 16.91, "Mg": 15.26, "Si": 9.07, "O": 58.76}, "method": "One small cell of this glass, which a learned potential quenched from the melt. r²SCAN in the DFT code relaxed the atoms without spin, in a cell whose volume the potential had set, and HSE06 was run on the result. A gap lies between a cell's highest filled and lowest empty levels at Γ, so tail and defect states count. The formation energy is from the elements' crystals and O₂ and N₂ molecules, with no correction. The quench is many orders of magnitude faster than any real melt's, and the glass has no hydrogen or pores, so a deposited film may be denser or lighter. This composition may crystallise or unmix when it is really melted.", "check_against_measurements": "None of these values has been checked against measurements.", "atoms_in_the_cell": {"Al": 14, "Mg": 12, "O": 47, "Si": 7}, "shows_crystalline_order": false, "formation_energy_ev_per_atom": -2.997, "r2scan_gap_ev": 4.083, "hse06_gap_ev": 5.151, "relaxation": {"converged": true, "steps": 9, "energy_change_ev": -0.066, "largest_force_left_ev_per_angstrom": 0.019}, "structure_from_the_learned_potential": {"cubic_cell_side_angstrom": 9.92, "positions_angstrom": {"Al": [[1.633, 6.929, 9.124], [8.195, 2.241, 4.137], [9.396, 4.803, 8.369], [7.464, 0.549, 6.975], [4.486, 9.793, 7.725], [1.962, 7.929, 2.034], [6.47, 2.243, 2.218], [9.902, 2.289, 6.42], [4.165, 2.605, 9.702], [5.184, 0.981, 4.9], [4.793, 4.278, 5.459], [1.949, 4.742, 6.664], [8.96, 0.293, 1.654], [4.407, 7.825, 0.402]], "Mg": [[4.54, 5.549, 8.266], [7.104, 5.467, 3.489], [2.774, 1.671, 6.373], [1.659, 0.355, 9.139], [6.8, 3.262, 7.86], [9.061, 7.654, 4.382], [9.368, 5.658, 1.47], [7.237, 7.795, 8.5], [8.908, 2.285, 9.627], [4.138, 0.203, 2.191], [6.41, 0.333, 0.073], [2.401, 9.012, 5.015]], "O": [[8.346, 8.819, 2.714], [3.107, 9.593, 6.726], [5.783, 0.267, 6.463], [8.324, 1.482, 5.771], [5.055, 5.407, 4.042], [1.095, 5.554, 8.064], [4.644, 6.369, 1.475], [9.107, 4.327, 0.086], [9.486, 3.392, 4.8], [7.844, 8.707, 0.248], [3.08, 8.891, 1.029], [0.889, 4.026, 2.556], [9.343, 5.828, 3.492], [0.206, 0.809, 0.458], [0.998, 6.936, 0.899], [3.682, 1.223, 8.672], [2.615, 3.214, 0.415], [8.925, 3.253, 7.669], [7.495, 6.647, 5.141], [4.458, 2.532, 5.442], [2.235, 1.778, 2.534], [5.048, 1.802, 1.203], [4.003, 0.01, 4.089], [1.417, 5.203, 5.077], [3.383, 6.885, 9.123], [8.349, 8.96, 7.306], [3.412, 4.263, 2.646], [5.2, 3.765, 8.905], [6.454, 4.438, 6.229], [0.415, 0.738, 7.422], [1.306, 9.243, 3.089], [3.67, 4.972, 6.611], [8.273, 5.975, 7.659], [0.94, 8.398, 8.402], [1.401, 1.175, 4.989], [5.742, 8.778, 1.637], [7.361, 3.523, 3.061], [7.454, 6.521, 1.802], [9.476, 1.289, 3.127], [5.308, 8.852, 8.993], [7.162, 1.415, 8.472], [5.937, 6.719, 7.437], [2.818, 6.912, 3.21], [0.457, 8.44, 5.694], [7.653, 1.426, 1.201], [6.518, 1.333, 3.774], [1.538, 3.073, 6.868]], "Si": [[0.36, 4.617, 4.043], [0.095, 9.052, 7.149], [7.058, 5.978, 6.529], [1.136, 0.938, 3.436], [2.278, 3.343, 1.973], [3.974, 5.806, 2.827], [7.264, 8.104, 1.678]]}}, "structure_relaxed_by_dft": {"cubic_cell_side_angstrom": 9.92, "positions_angstrom": {"Al": [[1.649, 6.918, 9.13], [8.176, 2.276, 4.146], [9.422, 4.765, 8.353], [7.47, 0.535, 6.962], [4.468, 9.774, 7.704], [1.965, 7.977, 2.049], [6.475, 2.24, 2.198], [0.019, 2.258, 6.393], [4.135, 2.585, 9.702], [5.18, 0.982, 4.888], [4.781, 4.272, 5.452], [1.956, 4.738, 6.66], [8.98, 0.328, 1.678], [4.401, 7.849, 0.399]], "Mg": [[4.537, 5.533, 8.272], [7.088, 5.478, 3.482], [2.76, 1.639, 6.368], [1.65, 0.335, 9.152], [6.786, 3.233, 7.849], [9.041, 7.668, 4.415], [9.396, 5.633, 1.481], [7.282, 7.766, 8.461], [8.934, 2.265, 9.596], [4.194, 0.184, 2.196], [6.452, 0.299, 0.05], [2.511, 8.831, 4.958]], "O": [[8.362, 8.821, 2.675], [3.117, 9.559, 6.67], [5.781, 0.279, 6.457], [8.327, 1.474, 5.759], [5.045, 5.432, 4.051], [1.114, 5.542, 8.073], [4.578, 6.407, 1.499], [9.119, 4.328, 0.077], [9.432, 3.452, 4.807], [7.85, 8.641, 0.198], [3.084, 8.92, 1.033], [0.838, 4.07, 2.542], [9.346, 5.877, 3.494], [0.21, 0.8, 0.459], [1.031, 6.943, 0.923], [3.639, 1.209, 8.649], [2.612, 3.213, 0.458], [8.944, 3.218, 7.664], [7.469, 6.641, 5.143], [4.438, 2.528, 5.422], [2.211, 1.84, 2.621], [5.046, 1.791, 1.198], [4.006, 0.004, 4.08], [1.416, 5.198, 5.073], [3.397, 6.899, 9.118], [8.367, 8.943, 7.255], [3.339, 4.342, 2.693], [5.179, 3.737, 8.896], [6.443, 4.418, 6.222], [0.432, 0.721, 7.444], [1.319, 9.29, 3.123], [3.672, 4.982, 6.61], [8.292, 5.928, 7.629], [0.931, 8.377, 8.408], [1.293, 1.267, 5.05], [5.769, 8.774, 1.616], [7.343, 3.54, 3.035], [7.444, 6.505, 1.8], [9.464, 1.321, 3.133], [5.299, 8.865, 8.985], [7.191, 1.393, 8.465], [5.956, 6.682, 7.464], [2.838, 7.027, 3.3], [0.495, 8.407, 5.694], [7.658, 1.415, 1.188], [6.515, 1.345, 3.763], [1.557, 3.074, 6.883]], "Si": [[0.336, 4.651, 4.045], [0.126, 9.048, 7.137], [7.056, 5.944, 6.528], [1.118, 0.975, 3.499], [2.241, 3.375, 2.011], [3.945, 5.861, 2.87], [7.288, 8.088, 1.637]]}}, "run_times": ["a learned potential's quench at 7 K/ps in LAMMPS, 4 melts to a run, 4 runs (400 to 403 atoms): 4,160 to 4,257 s each on 4 vCPUs (AMD EPYC).", "a learned potential's quench of 6 small cells in LAMMPS (80 atoms): 305 s on 4 vCPUs (AMD EPYC).", "r²SCAN relaxation, 6 runs (78 to 82 atoms): 10 to 39 s each on 16 vCPUs (AMD EPYC, Intel Xeon).", "r²SCAN single point, 6 runs (78 to 82 atoms): 6 to 11 s each on 16 vCPUs (AMD EPYC, Intel Xeon).", "HSE06 single point, 6 runs (78 to 82 atoms): 19 to 22 s each on 16 vCPUs (AMD EPYC)."]}